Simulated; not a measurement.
{"series": "Single impacts of H on a monolayer of WSe₂, along the normal, aimed at point 1 of an evenly scattered sequence", "what_changes": "the impact's energy", "about": "These values are gathered from the members' own records, and the series may have further members that aren't given here. A pair of members is compared in the methods that have both. The methods disagree on it if two put it in opposite orders, each by more than any stated margin, and it's otherwise too close to tell if one is within that margin. Signs are counted likewise. A percentage is null where the mean size is within the margin. Agreement between methods doesn't show that they're right.", "quantities": [{"quantity": "the share of its energy that the projectile takes away, in %", "methods_and_checks": ["Each value is from one trajectory of a neutral atom into a slab at rest, by Born–Oppenheimer dynamics in VASP in the functional that is named. It hasn't been checked against measurements. The periodic cells are small, which can change what leaves and the damage. Such cells were tested against much larger ones with Ar, on a learned potential. Where either cell lost an atom off its top, both lost as many in about 70%. The counts of broken bonds differed by 28% of their mean. Bonds are judged by distance."], "members": [{"member": "5 eV", "note": "In r²SCAN: The H is reflected, and keeps 4.82 eV (96.5% of its energy). Nothing else leaves within 95 fs. No bond is left broken or new. Its own record lists a doubt.", "r²SCAN": 96.5}, {"member": "25 eV", "note": "In r²SCAN: The H is reflected, and keeps 23.28 eV (93.1% of its energy). Nothing else leaves within 80 fs. No bond is left broken or new. Its own record lists a doubt.", "r²SCAN": 93.1}]}, {"quantity": "the projectile's greatest depth beneath the host's highest atom, in Å", "methods_and_checks": ["Each value is from one trajectory of a neutral atom into a slab at rest, by Born–Oppenheimer dynamics in VASP in the functional that is named. It hasn't been checked against measurements."], "members": [{"member": "5 eV", "note": "Its own record lists a doubt.", "r²SCAN": -0.86}, {"member": "25 eV", "note": "Its own record lists a doubt.", "r²SCAN": -0.21}]}, {"quantity": "the greatest kinetic energy of any of the slab's atoms, in eV", "methods_and_checks": ["Each value is from one trajectory of a neutral atom into a slab at rest, by Born–Oppenheimer dynamics in VASP in the functional that is named. It hasn't been checked against measurements."], "members": [{"member": "5 eV", "note": "Its own record lists a doubt.", "r²SCAN": 0.13}, {"member": "25 eV", "note": "Its own record lists a doubt.", "r²SCAN": 1.12}]}, {"quantity": "the potential energy at the step with the greatest force on the projectile, in eV", "methods_and_checks": ["Single points in VASP on structures from one r²SCAN trajectory for each member, counted from the slab at rest and the projectile far away. All the methods share those structures, and what an impact leaves is partly chance, so their agreement doesn't make a jump between members a trend. No such energy has been checked against a measurement."], "members": [{"member": "5 eV", "note": "Its own record lists a doubt.", "r²SCAN": 3.63, "r²SCAN+rVV10": 3.6, "PBEsol": 3.57, "RPBE": 3.9}, {"member": "25 eV", "note": "Its own record lists a doubt.", "r²SCAN": 23.42, "r²SCAN+rVV10": 23.4, "PBEsol": 23.52, "RPBE": 23.92, "HSE06": 23.59}], "agreement": {"margin": 0.2, "all methods": {"on_each_member's_sign": {"agree": 2, "disagree": 0}, "on_each_pair's_order": {"agree": 1, "disagree": 0}}, "r²SCAN+rVV10 against r²SCAN": {"on_each_member's_sign": {"agree": 2, "disagree": 0}, "on_each_pair's_order": {"agree": 1, "disagree": 0}, "mean_difference": -0.025, "mean_absolute_difference_as_percent_of_the_mean_size": 0.2, "mean_absolute_difference_in_changes_between_members_as_percent_of_their_mean_size": 0.1}, "PBEsol against r²SCAN": {"on_each_member's_sign": {"agree": 2, "disagree": 0}, "on_each_pair's_order": {"agree": 1, "disagree": 0}, "mean_difference": 0.02, "mean_absolute_difference_as_percent_of_the_mean_size": 0.6, "mean_absolute_difference_in_changes_between_members_as_percent_of_their_mean_size": 0.8}, "RPBE against r²SCAN": {"on_each_member's_sign": {"agree": 2, "disagree": 0}, "on_each_pair's_order": {"agree": 1, "disagree": 0}, "mean_difference": 0.385, "mean_absolute_difference_as_percent_of_the_mean_size": 2.8, "mean_absolute_difference_in_changes_between_members_as_percent_of_their_mean_size": 1.2}}}]}